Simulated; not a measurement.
{"reaction": "CoCp(CO) + C6H5OH → CoH(OC6H5)Cp(CO)", "site": "C6H5OH stands for a phenolic hydroxyl. The surface is an oxidised carbon mask, or a resist.", "fragment": "CoCp(CO) is a fragment of the precursor CoCp(CO)2, and the cost of making it is left out.", "what": "Oxidative addition. It breaks H–O, and makes Co–H and Co–O.", "abbreviations": {"Cp": "cyclopentadienyl, C5H5"}, "about": "In area-selective deposition, unwanted growth often starts at a few sites or flaws of the surface that should stay bare. This is one first reaction at such a site, of a precursor, a fragment of one, an inhibitor, a co-reactant or a by-product. The second reactant is a small molecule that stands for one site of a surface, and its other groups only cap the bonds that would go on into the solid. It's free in the gas, so it lacks the solid's stiffness, crowding and neighbouring sites, and a cap that bends round and binds can set a value or a trend. Each molecule is taken as a monomer, though some dimerise, as many of Al's do. The entropies and rates are those of two free molecules, so they don't give a chance of sticking to a surface. The reaction was listed by rule, so the same pair may react faster in another way, and its molecules may never have been made. A complex may be held by a cap, and needn't be the lowest. Formulas show which atoms were joined at the start, and no multiple bonds.", "method": {"program": "PySCF 2.15.1, in Gaussian basis sets with density fitting. Elements beyond Kr have scalar-relativistic core potentials, and lighter ones no relativity.", "search": "The learned potential OrbMol-v2 searched each molecule's shapes, conformers and spins. It sought the path from random guesses with the bonds half made, and by drawing the free molecules together, and followed each saddle down on both sides. Isomers of one complex are taken to interconvert freely.", "structures": "The lowest few forms of each molecule and the lowest path's saddles were relaxed in ωB97X-D3(BJ), in def2-TZVP with def2-SVP on C and H. So were that path's intermediates, and the reactants' complex and the deepest one where the potential binds them by over 34 kJ/mol, in one whole spin. That functional also gave the harmonic vibrations (by finite differences), the dipoles, the Mayer bond orders and the Hirshfeld charges, whose free atoms are spherical, spin-restricted Hartree–Fock ones.", "energies": "Single points on those structures in def2-TZVPD, with no counterpoise correction. ωB97M-V is the main method, and each molecule has the spin that is lowest in it. Open shells are unrestricted, and so is a singlet saddle, pair's complex or molecule with a partly filled d shell, where ωB97X-D3(BJ) finds that lower. Those states were tested for stability only in that functional, from which the others start. The d⁰ molecules of Cr, Ru and Os were tested too, unless a doubt says otherwise, but are taken as open shells only where all four functionals prefer that by 8 kJ/mol or more, since exact exchange favours it. Other singlet molecules are restricted and untested. r²SCAN has no exact exchange, and usually puts barriers too low. Spin–orbit coupling is left out, but for the levels of free O, OH and halogen atoms, which are from separate first-order PBE0 runs in our DFT code.", "thermal_terms": "Ideal gases at 1 bar, of rigid rotors with unscaled harmonic vibrations, each in one conformer. The entropy of modes under about 100 cm⁻¹ is damped by Grimme's formula. All the methods share these terms.", "rates": "Transition-state theory from the free reactants over each saddle, with Eckart's tunnelling. That is in series with their meeting, as hard spheres 5 Å across, and with the products' parting, by detailed balance with such a meeting (or for a single product, with its falling apart at kT/h). They're forward rates, in the limit of high pressure, with any complex in a steady state. An error of 10 kJ/mol changes one eightfold at 300 °C. The shared entropies' error can be tenfold too, and isn't in the spread."}, "known_errors": ["Against measurements on small molecules, ωB97M-V missed three of our five marks. Its reaction enthalpies are off by 7 kJ/mol on average (8%) in 27 cases with no transition metal, which passed, and by 20 (24%) in 14 with one, which missed. Its 16 rates of abstraction are off threefold on average, which passed. Its 12 other rates are off twentyfold, and their changes between like cases by 106%, which missed. The worst are its only two of transition metals: Ti(NMe2)4 with NH3 is ten million times too slow, for no known reason, and Fe(CO)4 with H2, which changes spin, 20,000 times too fast. Its 20 activation energies are off by 7 kJ/mol (42%), which missed. In that order CCSD(T), which lacks that Ti case, is off by 6%, 16%, elevenfold, eightfold and 21%. Four more cases have no calculated rate. Nearly all the rates are of silanes and germanes, and none is of Mo, W, Ru, Rh or Ir, nor of an exchange between centres, a silylation, an addition to an oxo or a transfer of O.", "In 47 random cases with a rate, most of them small, a separate search from other random starts gave one over ten times higher in 1 (2%), by 300,000 times, and over ten times lower in 2.", "DFT refines only the potential's lowest saddle for a stage, unless that fails. ", "No site's model was checked against a measurement on a surface. So a small difference between two sites may be chance."], "molecules": {"CoCp(CO)": {"spin": "triplet", "charges_e": ["Co +0.15"], "dipole_D": 1.0, "symmetry_number": 1}, "C6H5OH": {"spin": "singlet", "reacting_bonds": ["H–O 0.96 Å, order 0.96"], "dipole_D": 1.35, "symmetry_number": 1}, "CoH(OC6H5)Cp(CO)": {"spin": "singlet", "reacting_bonds": ["Co–H 1.44 Å, order 0.82", "Co–O 1.87 Å, order 0.75"], "charges_e": ["Co +0.12"], "dipole_D": 5.3, "symmetry_number": 1}}, "the_parted_bond_in_the_product": "H–O 2.39 Å, order 0.00", "reaction_enthalpy_at_298_K_kJ_mol": {"ωB97M-V": 25.2, "PW6B95-D3(BJ)": 34.4, "PBE0-D3(BJ)": 36.3, "r²SCAN-D4": -24.7, "range": "61.0 kJ/mol, 202% of their mean size", "signs": "differ"}, "of_which_zero_point_kJ_mol": 0.6, "reaction_entropy_at_298_K_J_mol_K": -198.5, "ωB97M-V_reaction_free_energy_at_1_bar_kJ_mol": {"100 °C": 100.0, "200 °C": 121.0, "300 °C": 142.0, "400 °C": 162.9}, "paths": [{"whole_spin": "singlet", "tries": 312, "path": "The lowest found. A lower one may exist.", "stages": [{"saddle_between": "the reactants' complex and the product, by descents on the potential, whose saddle is like this one", "imaginary_mode_cm-1": "1205i", "enthalpy_over_the_free_reactants_at_298_K_kJ_mol": {"ωB97M-V": 93.2, "PW6B95-D3(BJ)": 97.9, "PBE0-D3(BJ)": 95.5, "r²SCAN-D4": 33.4, "range": "64.5 kJ/mol, 81% of their mean size", "signs": "agree"}, "of_which_zero_point_kJ_mol": -5.2, "entropy_at_298_K_J_mol_K": -196.2, "parting": ["H–O 1.39 Å, order 0.27"], "forming": ["Co–H 1.48 Å, order 0.60", "Co–O 1.93 Å, order 0.57"], "charge_on_the_first_reactants_atoms_e": 0.15, "structure_Å": "Co 0.00 0.00 0.00; C 1.37 -0.61 1.41; H 2.28 -0.08 1.66; C 0.09 -0.46 2.08; H -0.12 0.24 2.89; C -0.82 -1.32 1.46; H -1.89 -1.40 1.68; C -0.13 -2.03 0.41; H -0.58 -2.74 -0.28; C 1.24 -1.64 0.43; H 2.02 -2.01 -0.23; C 0.46 1.70 -0.09; O 0.82 2.78 -0.10; O -1.25 -0.05 -1.47; H 0.14 0.00 -1.47; C -1.89 1.09 -1.85; C -2.55 1.90 -0.91; H -2.52 1.61 0.15; C -3.24 3.03 -1.33; H -3.76 3.65 -0.59; C -3.28 3.39 -2.68; H -3.82 4.28 -3.00; C -2.62 2.58 -3.61; H -2.64 2.85 -4.67; C -1.93 1.44 -3.20; H -1.41 0.81 -3.92"}]}, {"whole_spin": "triplet", "tries": 276, "path": "The lowest found. A lower one may exist.", "stages": [{"saddle_between": "the reactants' complex and the product, by descents on the potential, whose saddle is like this one", "imaginary_mode_cm-1": "926i", "enthalpy_over_the_free_reactants_at_298_K_kJ_mol": {"ωB97M-V": 119.9, "PW6B95-D3(BJ)": 123.0, "PBE0-D3(BJ)": 119.0, "r²SCAN-D4": 84.3, "range": "38.7 kJ/mol, 35% of their mean size", "signs": "agree"}, "of_which_zero_point_kJ_mol": -12.6, "entropy_at_298_K_J_mol_K": -170.2, "parting": ["H–O 1.60 Å, order 0.17"], "forming": ["Co–H 1.47 Å, order 0.65", "Co–O 1.95 Å, order 0.64"], "charge_on_the_first_reactants_atoms_e": 0.21, "spin_on_them": 1.98, "structure_Å": "Co 0.00 0.00 0.00; C 1.06 -1.74 0.91; H 1.56 -2.51 0.32; C -0.31 -1.74 1.30; H -1.03 -2.53 1.10; C -0.54 -0.57 2.09; H -1.50 -0.27 2.53; C 0.65 0.19 2.12; H 0.78 1.15 2.61; C 1.65 -0.53 1.38; H 2.69 -0.23 1.24; C 0.70 -0.21 -1.74; O 1.10 -0.45 -2.77; O -1.43 1.26 -0.41; H -1.25 -0.30 -0.72; C -2.29 1.60 0.58; C -3.50 0.93 0.76; H -3.76 0.11 0.08; C -4.36 1.29 1.80; H -5.31 0.75 1.93; C -4.03 2.33 2.67; H -4.71 2.62 3.48; C -2.82 3.02 2.48; H -2.55 3.84 3.15; C -1.95 2.65 1.45; H -1.01 3.18 1.30"}], "lowest_complexes_found": [{"what": "the reactants' complex", "enthalpy_over_the_free_reactants_at_298_K_kJ_mol": {"ωB97M-V": -30.5, "PW6B95-D3(BJ)": -24.7, "PBE0-D3(BJ)": -24.9, "r²SCAN-D4": -26.4, "range": "5.8 kJ/mol, 22% of their mean size", "signs": "agree"}, "entropy_at_298_K_J_mol_K": -155.1, "parting": ["H–O 0.97 Å, order 0.93"], "forming": ["Co–H 2.60 Å, order 0.00", "Co–O 2.31 Å, order 0.15"], "charge_on_the_first_reactants_atoms_e": -0.14, "spin_on_them": 1.96}]}], "rates": {"whole_spin": "singlet", "°C": [100, 200, 300, 400], "log10_rate_constant_cm3_per_molecule_and_s": {"ωB97M-V": [-29.4, -26.7, -24.9, -23.7], "PW6B95-D3(BJ)": [-30.0, -27.2, -25.4, -24.0], "PBE0-D3(BJ)": [-29.7, -27.0, -25.1, -23.8], "r²SCAN-D4": [-21.0, -20.1, -19.5, -19.0], "range": [9.0, 7.1, 5.9, 5.0]}, "ωB97M-V_log10_chance_per_collision": [-19.8, -17.2, -15.5, -14.3], "ωB97M-V_limited_at_300_°C_by": "a saddle", "ωB97M-V_tunnelling_factor_at_the_highest_saddle": [2.9, 1.9, 1.5, 1.4]}, "doubts": ["Some of these results are doubtful; see the notes after them."], "notes_on_the_results": {"doubts": ["The rate is the singlet path's, which the reactants in their lowest spins can reach only by a change of spin. That crossing wasn't calculated, and can make it far slower.", "The triplet path, which the reactants enter with no crossing, gives a log10 rate constant of -26.1 at 300 °C in ωB97M-V, which is what would remain if they never crossed on the way in."]}, "run_times": ["search over shapes, conformers and spins, with the learned potential OrbMol-v2, 2 runs (13 atoms): 37 to 54 s each on 4 vCPUs (AMD EPYC).", "ωB97X-D3(BJ) relaxations and vibrations, and single points in four functionals, in PySCF (13 atoms): 1,400 s on 8 vCPUs (AMD EPYC).", "ωB97X-D3(BJ) relaxations and vibrations, and single points in four functionals, in PySCF (13 atoms): 454 s on 4 vCPUs (Intel Xeon).", "search over shapes, conformers and spins, with the learned potential OrbMol-v2 (26 atoms): 287 s on 16 vCPUs (AMD EPYC).", "ωB97X-D3(BJ) relaxations and vibrations, and single points in four functionals, in PySCF (26 atoms): 9,623 s on 16 vCPUs (AMD EPYC).", "search for a reaction's path, with the learned potential OrbMol-v2, 6 runs (26 atoms): 856 to 1,053 s each on 16 vCPUs (AMD EPYC).", "ωB97X-D3(BJ) saddle search and vibrations, and single points in four functionals, in PySCF, 2 runs (26 atoms): 3,105 to 7,740 s each on 16 vCPUs (AMD EPYC).", "ωB97X-D3(BJ) relaxation of a complex, its vibrations, and single points in four functionals, in PySCF (26 atoms): 9,236 s on 16 vCPUs (AMD EPYC)."]}